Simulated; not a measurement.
{"series": "Al clusters on bare NiSi(010), in the setting Pnma, whose b is the shortest axis", "what_changes": "the number of atoms", "about": "These values are gathered from the members' own records, and the series may have further members that aren't given here. A pair of members is compared in the methods that have both. The methods disagree on it if two put it in opposite orders, each by more than any stated margin, and it's otherwise too close to tell if one is within that margin. Signs are counted likewise. A percentage is null where the mean size is within the margin. Agreement between methods doesn't show that they're right.", "quantities": [{"quantity": "energy per atom over the bulk metal, in eV", "methods_and_checks": ["Slab DFT in our DFT code, on the lowest flat and heaped clusters that a search with learned potentials and DFT found. Each semilocal method relaxed those, and any hybrid's or VASP's values are single points. A positive binding is a gain. One that breaks or much stretches a bond of the slab counts as reacted, and is used only where no other was found, or where most clusters react. A cluster is heaped if an atom sits on top of others, or stands over 1.2 Å above one and clearly further from the slab, so an upright one counts. Any other is called flat, and can be tilted, puckered or even three-dimensional. Either may be a saddle. This method missed our own marks against measurements. In r²SCAN+rVV10, dimers' binding on metals had a median error of 47% (0.09 eV; always guessing the measured median gives 34%), too strong in 6 of 14, with the right sign in 10 of 11 changes over 0.1 eV. Lone atoms' binding, nearly all on metals, had a median error of 26% (0.53 eV; always guessing the measured median gives 15%), too strong in 21 of 26, with the right sign in 48 of 62 changes over 0.1 eV. Whether the flat cluster of six is the lower gave the observed wetting in 50 of 59 pairs, and wrongly said 'wets' in 9 and 'does not wet' in 0, while guessing that metals alone are wetted gets 50. No nitride, silica or passivated face was among these. The search can miss a form's lowest cluster, and the slab, its mesh or a sheet's cell can be too small. A search of twice the effort from another seed, on 25 random pairs whose surface mostly stays intact, ended over 0.1 eV lower for 8 of 129 structures and as much higher for 1 (by at most 1.2 eV, or 11% of that one's binding against free atoms). It found 6 forms that the first hadn't, and missed 3. With a denser mesh (and a metal one layer thicker) or a wider sheet, the binding per atom of 12 clusters of four against free atoms moved by at most 0.09 eV (2%). Heaped less flat moved by at most 0.11 eV (10% of its mean size), but for one case whose new search missed the lowest heap, by 2.0 eV."], "members": [{"member": "2 atoms", "note": "The surface reacts, and a lower structure may well have been missed.", "r²SCAN+rVV10": -0.7, "RPBE": -0.57}, {"member": "3 atoms", "note": "The surface reacts, and a lower structure may well have been missed.", "r²SCAN+rVV10": -0.63, "RPBE": -0.53}], "agreement": {"margin": 0.04, "RPBE against r²SCAN+rVV10": {"on_each_member's_sign": {"agree": 2, "disagree": 0}, "on_each_pair's_order": {"agree": 0, "disagree": 0, "too_close_to_tell": 1}, "mean_difference": 0.115, "mean_absolute_difference_as_percent_of_the_mean_size": 17.3, "mean_absolute_difference_in_changes_between_members_as_percent_of_their_mean_size": 42.9}}}]}